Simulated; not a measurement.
{"property": "segregation of a dopant, solute or vacancy to a planar fault", "host": "AlAs", "host_structure": "zinc-blende", "fault": "antiphase boundary on (1 1 0)", "guest": "O on a site of As, at a charge of +1", "series": ["Guests on sites of As at the antiphase boundary on (1 1 0) in zinc-blende AlAs"], "definition": "A segregation energy is that of the cell with the guest at a site, less that with it at the reference, 9.1 Å from the fault's middle. A negative one means that the fault binds the guest. The two elements change places across the boundary, so that as built like atoms bond, as many of each. As the clean fault relaxed, its two sides moved 0.4 Å sideways from the ideal structure's. The cell has a uniform background of opposite charge, and no free carriers. The record is for this charge alone, which needn't be the stable one.", "method": "r²SCAN, with plane waves and PAW, in a fixed periodic cell of 216 sites, in which the faults lie 18 Å apart and the guest 11.4 Å from its images. The learned potential PET-MAD, which knows no charge, relaxed 20 starts, with the guest or its neighbours pushed off each site. r²SCAN relaxed every atom, from each ideal site and from a form off it, and from six pushes of the guest or a neighbour, shaken and without symmetry. The plane waves faded out smoothly about a cutoff of 540 eV, with Gaussian smearing of 0.01 eV, and energies are taken to zero width. The k-mesh was 2×2×1, shifted off Γ. The DFT code's search for lower electronic states ran on each final structure, and included magnetic ones. HSE06 and PBEsol repeated the main sites as single points on r²SCAN's structures, at 510 and 510 eV. The structures were scaled by 0.999 for PBEsol, which brings the pure host to that functional's own volume. There is no spin–orbit coupling, and no vibration or temperature. Neighbours are listed out to 3.00 Å, or to 1.22 times the nearest one's distance if that is more.", "known_errors": "No segregation energy has been checked against a measurement. Wider or longer cells moved ten guests' energies by 0.003 eV (3%) on average, and at most by 0.019. A search with about three times the starts, and harder shakes, changed one of 32 cases drawn at random by over 0.01 eV: an interstitial H, by 0.08. None of those guests had a lone pair.", "doubts": ["Some of these results are doubtful; see the notes after them."], "segregation_energy_on_the_site_nearest_the_fault's_middle_eV": {"r2SCAN": -0.594, "HSE06": -0.123, "PBEsol": -0.653}, "agreement": "The methods agree on the sign. They span 0.53, or 116% of their mean size.", "sites": [{"height_ang": -1.08, "segregation_energy_eV": {"r2SCAN": -0.594, "HSE06": -0.123, "PBEsol": -0.653}, "r2SCAN": {"without_the_guest": {"neighbours_ang": "1 As at 2.462, 2 Al at 2.484, 1 Al at 2.492"}, "neighbours_ang": "1 Al at 1.837, 2 Al at 1.889", "move_off_the_site_ang": 0.81, "gap_on_a_mesh_that_misses_the_band_edges_eV": 0.02}}, {"height_ang": -3.09, "segregation_energy_eV": {"r2SCAN": -0.4, "HSE06": -0.386, "PBEsol": -0.386}, "r2SCAN": {"without_the_guest": {"neighbours_ang": "1 Al at 2.444, 2 Al at 2.451, 1 Al at 2.462"}, "neighbours_ang": "2 Al at 1.895, 1 Al at 1.938", "move_off_the_site_ang": 0.57, "gap_on_a_mesh_that_misses_the_band_edges_eV": 0.92}}, {"height_ang": -5.05, "segregation_energy_eV": {"r2SCAN": -0.031}, "r2SCAN": {"without_the_guest": {"neighbours_ang": "2 Al at 2.458, 2 Al at 2.470"}, "neighbours_ang": "1 Al at 1.924, 2 Al at 1.935", "move_off_the_site_ang": 0.62, "gap_on_a_mesh_that_misses_the_band_edges_eV": 0.79}}, {"height_ang": -7.09, "segregation_energy_eV": {"r2SCAN": -0.139}, "r2SCAN": {"without_the_guest": {"neighbours_ang": "2 Al at 2.454, 2 Al at 2.458"}, "neighbours_ang": "3 Al at 1.925", "move_off_the_site_ang": 0.58, "gap_on_a_mesh_that_misses_the_band_edges_eV": 0.98}}, {"height_ang": 9.09, "role": "the reference", "stands_at_eV": 0.0, "r2SCAN": {"without_the_guest": {"neighbours_ang": "2 Al at 2.460, 2 Al at 2.465"}, "neighbours_ang": "1 Al at 1.926, 2 Al at 1.933", "move_off_the_site_ang": 0.57, "gap_on_a_mesh_that_misses_the_band_edges_eV": 0.98}}], "clean_fault_r2SCAN": {"energy_mJ_per_m2": 978, "expansion_along_the_normal_ang": 0.1, "volume_for_each_site_ang3": 23.02}, "perfect_crystal_r2SCAN": {"space_group": "F-43m (216)", "unstrained_cell_to_which_the_indices_refer": {"a_ang": 5.679, "b_ang": 5.679, "c_ang": 5.679, "alpha": 90.0, "beta": 90.0, "gamma": 90.0}, "bulk_modulus_at_fixed_shape_and_sites_GPa": 76, "unstrained_gap_eV": 1.81}, "structures_r2SCAN": {"about": "The atoms are those nearest the guest, in Å from it, with z along the fault's normal.", "cell_ang": [[0.0, 11.358, 0.0], [-12.047, 0.0, 0.0], [0.0, 0.0, 36.341]], "at_a_height_of_-1.08_ang": ["O 0.000 0.000 0.000", "Al 0.000 1.435 -1.147", "Al -1.533 -0.860 0.691", "Al 1.533 -0.860 0.692", "As 0.001 1.348 2.789", "As 0.000 0.316 -3.314", "As -1.990 -2.419 -1.225", "As 1.990 -2.418 -1.225", "As -1.919 3.069 -1.184", "As 1.919 3.069 -1.184", "As 3.872 0.274 0.760", "As -3.871 0.274 0.760", "Al -2.006 -1.091 -3.286", "Al 2.007 -1.091 -3.285", "Al 0.000 -3.851 -1.255", "Al -1.853 -2.504 2.701", "Al 1.854 -2.504 2.701", "Al -1.867 2.902 2.877", "Al 1.869 2.902 2.877"], "at_the_reference": ["O 0.000 0.000 0.000", "Al -1.317 1.405 0.000", "Al 0.318 -0.941 -1.658", "Al 0.318 -0.941 1.658", "As -3.503 0.285 0.000", "As -1.562 -2.490 -1.960", "As -1.562 -2.490 1.959", "Al 2.976 2.076 0.000", "As 2.367 -2.384 -1.908", "As 2.367 -2.383 1.908", "As -1.452 3.034 -1.904", "As -1.452 3.034 1.904", "As 0.456 0.318 -3.838", "As 0.456 0.318 3.838", "Al -1.574 -3.947 0.000", "Al -3.588 -1.109 2.023", "Al -3.588 -1.109 -2.023", "As 2.499 3.204 2.039", "As 2.500 3.204 -2.040"]}, "notes_on_the_results": {"doubts": ["In HSE06 the DFT code warned of gap_may_close. That is a numerical caution on a cell with little or no gap, and not a finding.", "The two farthest sites differ by 0.139 eV, or 23% of the largest energy near the fault, so the reference is that uncertain.", "At some sites the cell has almost no gap, so a level is partly filled, and the guest needn't have the cell's charge."]}, "run_times": ["r²SCAN relaxation of the perfect crystal, in the DFT code (2 atoms): 7 s on 8 vCPUs (AMD EPYC).", "a search of a boundary's structures on the learned potential PET-MAD (36 atoms): 32 s on 16 vCPUs (AMD EPYC).", "r²SCAN relaxation of a fault, with single points of it and of the perfect crystal, in the DFT code (36 atoms): 266 s on 16 vCPUs (AMD EPYC).", "a search of a guest's sites and forms on the learned potential PET-MAD (216 atoms): 142 s on 16 vCPUs (AMD EPYC).", "r²SCAN runs of the wide cell without a guest, in the DFT code, 2 runs (216 atoms): 43 to 139 s each on 16 vCPUs (AMD EPYC, Intel Xeon).", "r²SCAN relaxation and single point of a guest at one site, in the DFT code, 40 runs (216 atoms): 527 to 4,300 s each on 16 vCPUs (AMD EPYC, Intel Xeon, Intel Xeon 6975P-C).", "HSE06 single points on r²SCAN's structures, in the DFT code (216 atoms): 173 s on one H100.", "PBEsol search for the perfect crystal's volume, in the DFT code (2 atoms): 4 s on 8 vCPUs (AMD EPYC).", "PBEsol single points on r²SCAN's structures, in the DFT code, 3 runs (216 atoms): 390 to 2,561 s each on 16 vCPUs (AMD EPYC, Intel Xeon)."]}